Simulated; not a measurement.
{"reaction": "MoO2Br2 + BH3 → MoH(O)(BH2O)Br2", "what": "Addition in the gas: the B–H bond of BH3 adds across Mo=O, with H going to Mo.", "about": "One reaction of two uncharged molecules in the gas. The first is a precursor for atomic layer or chemical vapour deposition, a fragment of one or the product of its earlier exchanges, and the other a co-reactant, etchant, by-product or radical that it may meet. Such reactions run where doses overlap, and are only analogues of those on a surface. The reaction was listed by rule, so the same pair may react faster in another way, and its molecules may never have been made. Each is taken as a monomer, though some, such as BH3 and many of Al's, dimerise. Formulas show which atoms are joined, and no multiple bonds.", "method": {"program": "PySCF 2.15.1, in Gaussian basis sets with density fitting. Elements beyond Kr have scalar-relativistic core potentials, and lighter ones no relativity.", "search": "The learned potential OrbMol-v2 searched each molecule's shapes, conformers and spins. It sought the path from random guesses with the bonds half made, and by drawing the free molecules together, and followed each saddle down on both sides. Isomers of one complex are taken to interconvert freely.", "structures": "The lowest few forms of each molecule and the lowest path's saddles were relaxed in ωB97X-D3(BJ), in def2-TZVP with def2-SVP on C and H. So were that path's intermediates, and the reactants' complex and the deepest one where the potential binds them by over 34 kJ/mol, in one whole spin. That functional also gave the harmonic vibrations (by finite differences), the dipoles, the Mayer bond orders and the Hirshfeld charges, whose free atoms are spherical, spin-restricted Hartree–Fock ones.", "energies": "Single points on those structures in def2-TZVPD, with no counterpoise correction. ωB97M-V is the main method, and each molecule has the spin that is lowest in it. Open shells are unrestricted, and so is a singlet saddle, pair's complex or molecule with a partly filled d shell, where ωB97X-D3(BJ) finds that lower. Those states were tested for stability only in that functional, from which the others start. The d⁰ molecules of Cr, Ru and Os were tested too, unless a doubt says otherwise, but are taken as open shells only where all four functionals prefer that by 8 kJ/mol or more, since exact exchange favours it. Other singlet molecules are restricted and untested. r²SCAN has no exact exchange, and usually puts barriers too low. Spin–orbit coupling is left out, but for the levels of free O, OH and halogen atoms, which are from separate first-order PBE0 runs in our DFT code.", "CCSD(T)": "On restricted Hartree–Fock orbitals with a frozen core, in def2-TZVPP, plus MP2's change on going to def2-QZVPP. It isn't extrapolated to a complete basis. Transition metals' outer s and p shells, and the d shells of Ga to Br and In to I, are correlated in these valence bases with no counterpoise correction, which overbinds their saddles and complexes (by up to 26 kJ/mol, or 39%, in a few tests in MP2).", "thermal_terms": "Ideal gases at 1 bar, of rigid rotors with unscaled harmonic vibrations, each in one conformer. The entropy of modes under about 100 cm⁻¹ is damped by Grimme's formula. All the methods share these terms.", "rates": "Transition-state theory from the free reactants over each saddle, with Eckart's tunnelling. That is in series with their meeting, as hard spheres 5 Å across, and with the products' parting, by detailed balance with such a meeting (or for a single product, with its falling apart at kT/h). They're forward rates, in the limit of high pressure, with any complex in a steady state. An error of 10 kJ/mol changes one eightfold at 300 °C. The shared entropies' error can be tenfold too, and isn't in the spread."}, "known_errors": ["Against measurements on small molecules, ωB97M-V missed three of our five marks. Its reaction enthalpies are off by 7 kJ/mol on average (8%) in 27 cases with no transition metal, which passed, and by 20 (24%) in 14 with one, which missed. Its 16 rates of abstraction are off threefold on average, which passed. Its 12 other rates are off twentyfold, and their changes between like cases by 106%, which missed. The worst are its only two of transition metals: Ti(NMe2)4 with NH3 is ten million times too slow, for no known reason, and Fe(CO)4 with H2, which changes spin, 20,000 times too fast. Its 20 activation energies are off by 7 kJ/mol (42%), which missed. In that order CCSD(T), which lacks that Ti case, is off by 6%, 16%, elevenfold, eightfold and 21%. Four more cases have no calculated rate. Nearly all the rates are of silanes and germanes, and none is of Mo, W, Ru, Rh or Ir, nor of an exchange between centres, a silylation, an addition to an oxo or a transfer of O.", "In 47 random cases with a rate, most of them small, a separate search from other random starts gave one over ten times higher in 1 (2%), by 300,000 times, and over ten times lower in 2.", "DFT refines only the potential's lowest saddle for a stage, unless that fails. "], "molecules": {"MoO2Br2": {"spin": "singlet", "charges_e": ["Mo +0.83"], "dipole_D": 1.25, "symmetry_number": 2}, "BH3": {"spin": "singlet", "reacting_bonds": ["B–H 1.20 Å, order 0.98"], "charges_e": ["B +0.18"], "dipole_D": 0.0, "symmetry_number": 6}, "MoH(O)(BH2O)Br2": {"spin": "singlet", "reacting_bonds": ["Mo–H 1.66 Å, order 0.90", "B–O 1.35 Å, order 1.11"], "charges_e": ["Mo +0.79", "B +0.23"], "dipole_D": 1.43, "symmetry_number": 1}}, "the_parted_bond_in_the_product": "B–H 4.35 Å, order 0.00", "reaction_enthalpy_at_298_K_kJ_mol": {"ωB97M-V": -95.0, "PW6B95-D3(BJ)": -95.3, "PBE0-D3(BJ)": -96.9, "r²SCAN-D4": -87.1, "CCSD(T)": -74.0, "range": "22.9 kJ/mol, 26% of their mean size", "signs": "agree"}, "of_which_zero_point_kJ_mol": 10.6, "reaction_entropy_at_298_K_J_mol_K": -129.7, "ωB97M-V_reaction_free_energy_at_1_bar_kJ_mol": {"100 °C": -46.1, "200 °C": -32.4, "300 °C": -18.7, "400 °C": -5.1}, "paths": [{"whole_spin": "singlet", "tries": 64, "path": "The lowest found. A lower one may exist.", "stages": [{"no_barrier": "On the potential the free reactants can fall together into an intermediate with both the old and the new bonds with no barrier. ωB97X-D3(BJ) single points at 20 places on that approach, from +1 to -85 kJ/mol over those molecules in their lowest spins, show none over 4 kJ/mol, though one between two of them wouldn't show, and that functional and basis tend to bind more than ωB97M-V does."}, {"saddle_between": "an intermediate with both the old and the new bonds and the product, by descents in DFT", "imaginary_mode_cm-1": "182i", "enthalpy_over_the_free_reactants_at_298_K_kJ_mol": {"ωB97M-V": -60.4, "PW6B95-D3(BJ)": -62.5, "PBE0-D3(BJ)": -65.9, "r²SCAN-D4": -59.0, "CCSD(T)": -45.1, "range": "20.8 kJ/mol, 36% of their mean size", "signs": "agree"}, "of_which_zero_point_kJ_mol": 9.9, "entropy_at_298_K_J_mol_K": -143.2, "parting": ["B–H 2.24 Å, order 0.05"], "forming": ["Mo–H 1.68 Å, order 0.87", "B–O 1.38 Å, order 1.06"], "charge_on_the_first_reactants_atoms_e": -0.05, "structure_Å": "Mo 0.00 0.00 0.00; Br -1.26 1.89 -0.81; Br -1.20 -1.55 -1.44; O 1.64 0.84 0.26; O -0.42 -0.55 1.49; B 2.71 0.45 -0.52; H 2.90 1.02 -1.56; H 1.09 -1.08 -0.69; H 3.43 -0.41 -0.10"}], "lowest_complexes_found": [{"what": "an intermediate with both the old and the new bonds", "enthalpy_over_the_free_reactants_at_298_K_kJ_mol": {"ωB97M-V": -74.2, "PW6B95-D3(BJ)": -89.5, "PBE0-D3(BJ)": -95.8, "r²SCAN-D4": -91.9, "range": "21.6 kJ/mol, 25% of their mean size", "signs": "agree"}, "entropy_at_298_K_J_mol_K": -145.9, "parting": ["B–H 1.40 Å, order 0.41"], "forming": ["Mo–H 1.80 Å, order 0.53", "B–O 1.47 Å, order 0.85"], "other_bonds_between_the_two": ["Mo–B 2.39 Å, order 0.28"], "charge_on_the_first_reactants_atoms_e": 0.09}]}], "rates": {"°C": [100, 200, 300, 400], "log10_rate_constant_cm3_per_molecule_and_s": {"ωB97M-V": [-9.2, -9.2, -9.2, -9.3], "PW6B95-D3(BJ)": [-9.2, -9.2, -9.2, -9.2], "PBE0-D3(BJ)": [-9.2, -9.2, -9.1, -9.2], "r²SCAN-D4": [-9.2, -9.2, -9.2, -9.3], "CCSD(T)": [-9.2, -9.3, -9.7, -10.1], "range": [0.0, 0.1, 0.6, 0.9]}, "ωB97M-V_log10_chance_per_collision": [0.0, 0.0, 0.0, -0.2], "ωB97M-V_limited_at_300_°C_by": "the reactants' meeting, so this is only a ceiling, and the need to line up can make the real rate far lower", "ωB97M-V_tunnelling_factor_at_the_highest_saddle": [1.0, 1.0, 1.0, 1.0]}, "doubts": ["A single product has to lose its energy in collisions, so at a reactor's low pressure the rate can be far lower, or the product may fall apart in another way.", "Some of these results are doubtful; see the notes after them."], "notes_on_the_results": {"doubts": ["Its highest saddle lies below the free reactants in electronic energy, where transition-state theory overstates the rate."]}, "run_times": ["search over shapes, conformers and spins, with the learned potential OrbMol-v2, 3 runs (4 to 9 atoms): 12 to 34 s each on 4 vCPUs (AMD EPYC).", "ωB97X-D3(BJ) relaxations and vibrations, and single points in four functionals, in PySCF, 2 runs (5 to 9 atoms): 280 to 1,314 s each on 8 vCPUs (AMD EPYC).", "ωB97X-D3(BJ) relaxations and vibrations, and single points in four functionals, in PySCF (4 atoms): 14 s on 4 vCPUs (AMD EPYC).", "search for a reaction's path, with the learned potential OrbMol-v2 (9 atoms): 195 s on 16 vCPUs (AMD EPYC).", "ωB97X-D3(BJ) single points along a path, in PySCF (9 atoms): 275 s on 8 vCPUs (Intel Xeon).", "ωB97X-D3(BJ) saddle search and vibrations, and single points in four functionals, in PySCF (9 atoms): 1,503 s on 8 vCPUs (Intel Xeon).", "ωB97X-D3(BJ) relaxation of a complex, its vibrations, and single points in four functionals, in PySCF, 2 runs (9 atoms): 646 to 741 s each on 8 vCPUs (AMD EPYC, Intel Xeon).", "CCSD(T) in a triple-zeta basis, and MP2 in that and a quadruple-zeta one, in PySCF, 2 runs (9 atoms): 1,203 to 1,584 s each on 16 vCPUs (AMD EPYC).", "CCSD(T) in a triple-zeta basis, and MP2 in that and a quadruple-zeta one, in PySCF (5 atoms): 796 s on 8 vCPUs (AMD EPYC).", "CCSD(T) in a triple-zeta basis, and MP2 in that and a quadruple-zeta one, in PySCF (4 atoms): 5 s on 4 vCPUs (AMD EPYC)."]}